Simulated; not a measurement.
{"property": "nucleation of a metal on a surface: a small cluster, flat against heaped", "metal": "Nb", "atoms": 2, "substrate": "monolayer h-BN", "series": ["Nb clusters on monolayer h-BN, by the number of atoms", "Clusters of 2 atoms on monolayer h-BN, by the metal", "Clusters of 2 Nb atoms, by the substrate"], "slab": "It's one free-standing layer. Its cell has 50 atoms.", "method": "Plane-wave PAW DFT, with a dipole correction, a 2×2 k-mesh and 0.03 eV of Gaussian smearing, from which the energies are extrapolated to none. r²SCAN+rVV10 (cutoff 510 eV) chose the structures. PBEsol (510 eV) and rev-vdW-DF2 (510 eV) relaxed those again wherever they give a value, with no wider search. Each of these has its own lattice constant. HSE06+D3(BJ) (510 eV) gives single points on r²SCAN+rVV10's structures. In the DFT code each final energy had a search for lower electronic states with collinear spins, which doesn't try every magnetic order. There is no spin–orbit, zero-point or thermal term, and no vibrations were calculated. The free atom is in each method's lowest state, which needn't be the real atom's.", "search": "The learned potentials PET-MAD-S v1.6.0 and PET-OMat-S v1.0.0 (with D3) and a third one relaxed 350 random, grown and altered starts, and any that split or came within 4.3 Å of its periodic image was dropped. r²SCAN+rVV10 at 450 eV on a 1×1 k-mesh shifted off Γ began to relax 13 of their low structures, and went on with 8, of which 1 had the full settings. A potential also chose some of the relaxations' steps, but every structure here ends on DFT's own forces (at most 0.06 eV/Å, or 0.08 in the other relaxed methods).", "definitions": "A cluster is heaped if an atom sits on top of others, or stands over 1.2 Å above one and clearly further from the slab, so an upright one counts. Any other is called flat, and can be tilted, puckered or even three-dimensional. Either may be a saddle. One under which a bond of the slab has parted counts apart, as reacted. Reactions, alloying and defects weren't searched for. But for their difference, the energies are of the lower of flat and heaped, and a positive binding is a gain.", "known_errors": "This method missed our own marks against measurements. In r²SCAN+rVV10, dimers' binding on metals had a median error of 47% (0.09 eV; always guessing the measured median gives 34%), too strong in 6 of 14, with the right sign in 10 of 11 changes over 0.1 eV. Lone atoms' binding, nearly all on metals, had a median error of 26% (0.53 eV; always guessing the measured median gives 15%), too strong in 21 of 26, with the right sign in 48 of 62 changes over 0.1 eV. Whether the flat cluster of six is the lower gave the observed wetting in 50 of 59 pairs, and wrongly said 'wets' in 9 and 'does not wet' in 0, while guessing that metals alone are wetted gets 50. No nitride, silica or passivated face was among these. A search of twice the effort from another seed, on 25 random pairs of this sort, ended over 0.1 eV lower for 8 of 129 structures and as much higher for 1 (by at most 1.2 eV, or 11% of that one's binding against free atoms). It found 6 forms that the first hadn't, and missed 3. With a denser mesh (and a metal one layer thicker) or a wider sheet, the binding per atom of 12 clusters of four against free atoms moved by at most 0.09 eV (2%). Heaped less flat moved by at most 0.11 eV (10% of its mean size), but for one case whose new search missed the lowest heap, by 2.0 eV.", "doubts": ["Some of these results are doubtful; see the notes after them."], "energies_eV": {"binding per atom, against lone adatoms": {"r²SCAN+rVV10": 1.55, "PBEsol": 2.27, "rev-vdW-DF2": 2.17, "HSE06+D3(BJ)": 1.53}, "binding of the last atom, against a lone adatom": {"r²SCAN+rVV10": 3.1, "PBEsol": 4.54, "rev-vdW-DF2": 4.34, "HSE06+D3(BJ)": 3.05}, "energy per atom over the bulk metal": {"r²SCAN+rVV10": 4.28, "PBEsol": 4.32, "rev-vdW-DF2": 4.12}, "binding per atom, against free atoms": {"r²SCAN+rVV10": 2.48, "PBEsol": 3.39, "rev-vdW-DF2": 3.22, "HSE06+D3(BJ)": 2.44}}, "agreement_on_the_sign": {"binding per atom, against lone adatoms": "all 4 methods agree"}, "forms_not_found": {"heaped": "Of the heaped structures that r²SCAN+rVV10 followed, 4 became flat."}, "structures_in_r²SCAN+rVV10": {"surface_cell_ang": [[12.5, 0.0], [6.25, 10.82]], "flat": {"shape": "a line", "raised_atoms": 0, "distances_between_neighbours_ang": [2.15], "each_atom's_nearest_in_the_slab_ang": ["N 2.32, B 2.50", "N 2.32, B 2.50"], "heights_over_the_clean_slab's_highest_atom_but_H_ang": [2.56, 2.56], "largest_move_of_a_slab_atom_but_H_ang": 0.4, "bader_charge_e": 0.45, "atoms'_Hirshfeld_moments_muB": [-1.3, 1.3], "moment_of_the_cell_muB": 0.0, "highest_filled_and_lowest_empty_level_on_the_mesh_from_the_vacuum_eV": [-4.04, -2.61], "binding_within_the_cluster_lifted_off_and_frozen_eV": 3.52, "binding_of_that_frozen_cluster_to_the_slab_eV": 1.43, "distance_to_its_periodic_image_ang": 10.4, "atoms_from_its_middle_ang": ["Nb -0.54 -0.93 0.00", "Nb 0.54 0.93 0.00"], "nearest_slab_atoms_ang": ["N 0.73 1.04 -2.31", "N -0.54 -1.15 -2.31", "B -0.57 0.33 -2.16", "B -1.80 -1.87 -2.45", "B 0.72 2.50 -2.45", "B 1.98 0.30 -2.47", "B 0.72 -1.86 -2.47"]}}, "states_in_HSE06+D3(BJ)": {"flat": {"moment_of_the_cell_muB": 0.0, "highest_filled_and_lowest_empty_level_on_the_mesh_from_the_vacuum_eV": [-4.11, -2.24]}, "clean slab": {"band_edges_from_the_vacuum_on_a_3x3_mesh_through_Gamma_eV": [-6.57, -0.9]}}, "lone_adatom": {"binding_against_the_free_atom_eV": {"r²SCAN+rVV10": 0.93, "PBEsol": 1.12, "rev-vdW-DF2": 1.05, "HSE06+D3(BJ)": 0.91}, "in_r²SCAN+rVV10": {"each_atom's_nearest_in_the_slab_ang": ["N 2.34"], "heights_over_the_clean_slab's_highest_atom_but_H_ang": [2.44], "largest_move_of_a_slab_atom_but_H_ang": 0.1, "bader_charge_e": 0.21, "atoms'_Hirshfeld_moments_muB": [4.3], "moment_of_the_cell_muB": 5.0, "highest_filled_and_lowest_empty_level_on_the_mesh_from_the_vacuum_eV": [-3.52, -2.15]}}, "free_atom's_unpaired_electrons": {"r²SCAN+rVV10": 5.0, "PBEsol": 5.0, "rev-vdW-DF2": 5.0, "HSE06+D3(BJ)": 5.0}, "bulk_metal_cohesive_energy_eV": {"r²SCAN+rVV10": 6.76, "PBEsol": 7.7, "rev-vdW-DF2": 7.34}, "clean_slab_in_r²SCAN+rVV10": {"band_edges_from_the_vacuum_on_a_3x3_mesh_through_Gamma_eV": [-6.04, -0.84]}, "notes_on_the_results": {"doubts": ["The program questioned the state or energy of the free atom in PBEsol (fractionally_occupied_shell) and the free atom in rev-vdW-DF2 (fractionally_occupied_shell)."]}, "run_times": ["relaxations with a learned potential, and not DFT, 5 runs (51 to 52 atoms): 1 to 11 s each on one shared H100.", "search for a cluster's structures on the learned potential PET-MAD-S v1.6.0, 2 runs (51 to 52 atoms): 133 to 370 s each on 8 vCPUs (AMD EPYC).", "search for a cluster's structures on the learned potential PET-OMat-S v1.0.0, 2 runs (51 to 52 atoms): 102 to 258 s each on 8 vCPUs (AMD EPYC).", "r²SCAN+rVV10 points of a first look at a cluster, in the DFT code, 6 runs (51 to 52 atoms): 68 to 166 s each on 8 vCPUs (AMD EPYC, AMD EPYC 9755, Intel Xeon).", "r²SCAN+rVV10 points of a first look at a cluster (first steps chosen on PET-MAD-S v1.6.0, corrected to them), in the DFT code, 3 runs (51 to 52 atoms): 101 to 162 s each on 8 vCPUs (AMD EPYC, AMD EPYC 9755).", "r²SCAN+rVV10 points of a first look at a cluster (first steps chosen on PET-OMat-S v1.0.0, corrected to them), in the DFT code, 12 runs (51 to 52 atoms): 83 to 556 s each on 8 vCPUs (AMD EPYC, AMD EPYC 9755, Intel Xeon).", "r²SCAN+rVV10 points that relax a cluster (first steps chosen on PET-OMat-S v1.0.0, corrected to them), in the DFT code, 9 runs (51 to 52 atoms): 54 to 2,496 s each on 8 vCPUs (AMD EPYC, Intel Xeon).", "r²SCAN+rVV10 points that relax a cluster, in the DFT code, 2 runs (51 to 52 atoms): 41 to 191 s each on 8 vCPUs (AMD EPYC, Intel Xeon).", "r²SCAN+rVV10 points that relax a cluster, with the search for lower states, in the DFT code, 2 runs (51 to 52 atoms): 129 to 303 s each on 16 vCPUs (AMD EPYC, Intel Xeon).", "PBEsol points that relax a cluster, with the search for lower states, in the DFT code, 2 runs (51 to 52 atoms): 79 to 436 s each on 16 vCPUs (AMD EPYC, Intel Xeon).", "rev-vdW-DF2 points that relax a cluster, with the search for lower states, in the DFT code, 2 runs (51 to 52 atoms): 148 to 602 s each on 16 vCPUs (AMD EPYC, Intel Xeon).", "HSE06+D3(BJ) single point of a cluster on its slab, with the search for lower states, in the DFT code, 2 runs (51 to 52 atoms): 401 to 757 s each on 32 vCPUs (AMD EPYC, AMD EPYC 9755).", "r²SCAN+rVV10 single points of a cluster lifted off its slab, with the search for lower states, in the DFT code (2 atoms): 255 s on 8 vCPUs (Intel Xeon).", "r²SCAN+rVV10 scan of a sheet's lattice constant in the DFT code (2 atoms): 7 s on 8 vCPUs (AMD EPYC).", "r²SCAN+rVV10 relaxation of a clean slab (50 atoms): 45 s on 16 vCPUs (AMD EPYC).", "test of whether clusters break a slab's bonds, on the learned potential PET-MAD-S v1.6.0 (54 atoms): 94 s on 4 vCPUs (Intel Xeon).", "test of whether clusters break a slab's bonds, on the learned potential PET-OMat-S v1.0.0 (54 atoms): 51 s on 4 vCPUs (Intel Xeon).", "drawing of a cluster's random starts, 14 runs (51 to 56 atoms): 3 to 6 s each on 4 vCPUs (AMD EPYC, Intel Xeon).", "PBEsol scan of a sheet's lattice constant in the DFT code (2 atoms): 7 s on 8 vCPUs (AMD EPYC).", "PBEsol relaxation of a clean slab, 2 runs (50 atoms): 6 to 28 s each on 16 vCPUs (AMD EPYC).", "rev-vdW-DF2 scan of a sheet's lattice constant in the DFT code (2 atoms): 8 s on 8 vCPUs (AMD EPYC).", "rev-vdW-DF2 relaxation of a clean slab, 2 runs (50 atoms): 8 to 46 s each on 16 vCPUs (AMD EPYC).", "r²SCAN+rVV10 single point of a clean slab, with the search for lower states, in the DFT code (50 atoms): 43 s on 16 vCPUs (AMD EPYC).", "r²SCAN+rVV10 states of a free atom in the DFT code (1 atoms): 89 s on 8 vCPUs (AMD EPYC).", "r²SCAN+rVV10 relaxation of a bulk metal in the DFT code (1 atoms): 17 s on 8 vCPUs (AMD EPYC).", "r²SCAN+rVV10 single point of a clean slab, for its band edges, in the DFT code (50 atoms): 10 s on one H200.", "PBEsol single point of a clean slab, with the search for lower states, in the DFT code (50 atoms): 32 s on 16 vCPUs (AMD EPYC).", "PBEsol states of a free atom in the DFT code (1 atoms): 17 s on 8 vCPUs (AMD EPYC).", "PBEsol relaxation of a bulk metal in the DFT code (1 atoms): 14 s on 8 vCPUs (AMD EPYC).", "rev-vdW-DF2 single point of a clean slab, with the search for lower states, in the DFT code (50 atoms): 36 s on 16 vCPUs (AMD EPYC).", "rev-vdW-DF2 states of a free atom in the DFT code (1 atoms): 48 s on 8 vCPUs (AMD EPYC).", "rev-vdW-DF2 relaxation of a bulk metal in the DFT code (1 atoms): 13 s on 8 vCPUs (AMD EPYC).", "HSE06+D3(BJ) single point of a clean slab, with the search for lower states, in the DFT code (50 atoms): 21 s on one H100.", "HSE06+D3(BJ) states of a free atom in the DFT code (1 atoms): 251 s on 8 vCPUs (AMD EPYC).", "HSE06+D3(BJ) single point of a clean slab, for its band edges, in the DFT code (50 atoms): 11 s on one H200."]}